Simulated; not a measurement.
{"series": "Selective deposition: each precursor on a layer of PhCOOH [benzoic acid] on methylated amorphous SiO₂ (a model of SiOCH), with 2.8 Si–CH₃ and 1.4 OH per nm²", "what_changes": "the precursor", "about": "These values are gathered from the members' own records, and the series may have further members that aren't given here. A pair of members is compared in the methods that have both. The methods disagree on it if two put it in opposite orders, each by more than any stated margin, and it's otherwise too close to tell if one is within that margin. Signs are counted likewise. A percentage is null where the mean size is within the margin. Agreement between methods doesn't show that they're right.", "quantities": [{"quantity": "the whole precursor's adsorption energy on the full layer, in eV", "methods_and_checks": ["Plane-wave PAW DFT on slabs in the DFT code. Learned potentials proposed the structures, r²SCAN+rVV10 converged them, and any other method is a single point on those. Energies have no zero-point terms. Each member has the fastest of its searched reactions, by transition-state theory at 250 °C and 10 Pa, so the sort can change along the series. A product can fall back until its by-product leaves, or until a further step uses it up, which is assumed to take a second. An H atom that splits off an arriving molecule on a metal is assumed not to return. The layer is one packing in a small periodic cell, on an ideal slab, and a missing molecule repeats in every cell. A real layer has a range of gaps, and boundaries and dirt, and can spread aside to make room. A co-reactant can also change it, as by hydrolysing a silane's remaining ligands. So these numbers don't say whether a real film grows. No barrier in a layer has been checked against a measurement. Forty cases on layers were searched again, from another seed and with twice the effort. In r²SCAN+rVV10, 76 bound states moved by 0.06 eV on average (5% of the binding), and three were lower by 0.2 to 0.9 eV. 126 reactions' tops moved by 0.15 eV (13% of their mean distance from the gas's level): 12 were lower by 0.2 to 1.3 eV, and 14 higher by 0.2 to 1.0. So the fastest rate at 250 °C moved over a hundredfold on 17 of 75 faces. Both searches share their potentials and their rules for sites, and can miss the same path. These are calculated steps on ideal slabs, and no forecast of whether or where a film grows, even where the methods agree. A rule that we built on such steps called 22 of 50 published cases of selective deposition rightly (44%), where always saying “no selectivity” gets 25."], "members": [{"member": "Ru(EtCp)₂ [bis(ethylcyclopentadienyl)ruthenium]", "r²SCAN+rVV10": -0.8, "rev-vdW-DF2": -0.75, "optB88-vdW": -1.11, "HSE06-D3(BJ)": -0.92, "ωB97M-V": -0.91}, {"member": "Ru(tmm)(CO)₃ [tricarbonyl(trimethylenemethane)ruthenium]", "r²SCAN+rVV10": -0.6, "rev-vdW-DF2": -0.55, "optB88-vdW": -0.8, "HSE06-D3(BJ)": -0.68, "ωB97M-V": -0.65}], "agreement": {"margin": 0.1, "all methods": {"on_each_member's_sign": {"agree": 2, "disagree": 0}, "on_each_pair's_order": {"agree": 1, "disagree": 0}}, "rev-vdW-DF2 against r²SCAN+rVV10": {"on_each_member's_sign": {"agree": 2, "disagree": 0}, "on_each_pair's_order": {"agree": 1, "disagree": 0}, "mean_difference": 0.05, "mean_absolute_difference_as_percent_of_the_mean_size": 7.1, "mean_absolute_difference_in_changes_between_members_as_percent_of_their_mean_size": 0.0}, "optB88-vdW against r²SCAN+rVV10": {"on_each_member's_sign": {"agree": 2, "disagree": 0}, "on_each_pair's_order": {"agree": 1, "disagree": 0}, "mean_difference": -0.255, "mean_absolute_difference_as_percent_of_the_mean_size": 36.4, "mean_absolute_difference_in_changes_between_members_as_percent_of_their_mean_size": 55.0}, "HSE06-D3(BJ) against r²SCAN+rVV10": {"on_each_member's_sign": {"agree": 2, "disagree": 0}, "on_each_pair's_order": {"agree": 1, "disagree": 0}, "mean_difference": -0.1, "mean_absolute_difference_as_percent_of_the_mean_size": 14.3, "mean_absolute_difference_in_changes_between_members_as_percent_of_their_mean_size": 20.0}, "ωB97M-V against r²SCAN+rVV10": {"on_each_member's_sign": {"agree": 2, "disagree": 0}, "on_each_pair's_order": {"agree": 1, "disagree": 0}, "mean_difference": -0.08, "mean_absolute_difference_as_percent_of_the_mean_size": 11.4, "mean_absolute_difference_in_changes_between_members_as_percent_of_their_mean_size": 30.0}}}, {"quantity": "the energy of the fastest reaction's top on the full layer, from the reactants, in eV", "methods_and_checks": ["Plane-wave PAW DFT on slabs in the DFT code. Learned potentials proposed the structures, r²SCAN+rVV10 converged them, and any other method is a single point on those. Energies have no zero-point terms. Each member has the fastest of its searched reactions, by transition-state theory at 250 °C and 10 Pa, so the sort can change along the series. A product can fall back until its by-product leaves, or until a further step uses it up, which is assumed to take a second. An H atom that splits off an arriving molecule on a metal is assumed not to return. The layer is one packing in a small periodic cell, on an ideal slab, and a missing molecule repeats in every cell. A real layer has a range of gaps, and boundaries and dirt, and can spread aside to make room. A co-reactant can also change it, as by hydrolysing a silane's remaining ligands. So these numbers don't say whether a real film grows. No barrier in a layer has been checked against a measurement. Forty cases on layers were searched again, from another seed and with twice the effort. In r²SCAN+rVV10, 76 bound states moved by 0.06 eV on average (5% of the binding), and three were lower by 0.2 to 0.9 eV. 126 reactions' tops moved by 0.15 eV (13% of their mean distance from the gas's level): 12 were lower by 0.2 to 1.3 eV, and 14 higher by 0.2 to 1.0. So the fastest rate at 250 °C moved over a hundredfold on 17 of 75 faces. Both searches share their potentials and their rules for sites, and can miss the same path. These are calculated steps on ideal slabs, and no forecast of whether or where a film grows, even where the methods agree. A rule that we built on such steps called 22 of 50 published cases of selective deposition rightly (44%), where always saying “no selectivity” gets 25."], "members": [{"member": "Ru(EtCp)₂ [bis(ethylcyclopentadienyl)ruthenium]", "note": "O–H* + Ru(EtCp)₂ → O–Ru(EtCp)* + EtCpH.", "r²SCAN+rVV10": 1.69, "rev-vdW-DF2": 1.67, "optB88-vdW": 1.2, "HSE06-D3(BJ)": 1.74, "ωB97M-V": 1.92}, {"member": "Ru(tmm)(CO)₃ [tricarbonyl(trimethylenemethane)ruthenium]", "note": "Ru(tmm)(CO)₃ → Ru(tmm)(CO)₂* + CO.", "r²SCAN+rVV10": 1.11, "rev-vdW-DF2": 1.16, "optB88-vdW": 0.81, "HSE06-D3(BJ)": 1.07, "ωB97M-V": 0.9}], "agreement": {"margin": 0.1, "all methods": {"on_each_member's_sign": {"agree": 2, "disagree": 0}, "on_each_pair's_order": {"agree": 1, "disagree": 0}}, "rev-vdW-DF2 against r²SCAN+rVV10": {"on_each_member's_sign": {"agree": 2, "disagree": 0}, "on_each_pair's_order": {"agree": 1, "disagree": 0}, "mean_difference": 0.015, "mean_absolute_difference_as_percent_of_the_mean_size": 2.5, "mean_absolute_difference_in_changes_between_members_as_percent_of_their_mean_size": 12.1}, "optB88-vdW against r²SCAN+rVV10": {"on_each_member's_sign": {"agree": 2, "disagree": 0}, "on_each_pair's_order": {"agree": 1, "disagree": 0}, "mean_difference": -0.395, "mean_absolute_difference_as_percent_of_the_mean_size": 28.2, "mean_absolute_difference_in_changes_between_members_as_percent_of_their_mean_size": 32.8}, "HSE06-D3(BJ) against r²SCAN+rVV10": {"on_each_member's_sign": {"agree": 2, "disagree": 0}, "on_each_pair's_order": {"agree": 1, "disagree": 0}, "mean_difference": 0.005, "mean_absolute_difference_as_percent_of_the_mean_size": 3.2, "mean_absolute_difference_in_changes_between_members_as_percent_of_their_mean_size": 15.5}, "ωB97M-V against r²SCAN+rVV10": {"on_each_member's_sign": {"agree": 2, "disagree": 0}, "on_each_pair's_order": {"agree": 1, "disagree": 0}, "mean_difference": 0.01, "mean_absolute_difference_as_percent_of_the_mean_size": 15.7, "mean_absolute_difference_in_changes_between_members_as_percent_of_their_mean_size": 75.9}}}]}